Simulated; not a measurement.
{"subject": "Segregation of C to the Σ3 (112)[1-10] symmetric tilt boundary of Mo (bcc)", "series": ["Guests at the Σ3 (112)[1-10] symmetric tilt boundary of Mo (bcc), in which the guest changes", "C at the grain boundaries of Mo (bcc), in which the boundary changes", "C at the Σ3 (112)[1-10] symmetric tilt boundary of bcc metals, in which the host changes"], "method": "Plane-wave PAW r²SCAN, at a cutoff of 450 eV, with no spin–orbit coupling, zero-point energy or entropy. The periodic cell has 120 sites and one guest for every 0.73 nm² of the boundary, 8.9 Å from its images. Its size is fixed, and its second boundary, whose atoms are held, is 12.9 Å away. The learned potential PET-MAD proposed forms at the boundary from 90 starts. r²SCAN relaxed 8 of those forms, mostly the likeliest to be lowest. The perfect crystal, in a cell of 128 sites, was searched likewise. The starts had the guest both on sites and in holes, and an atom that it replaces goes to the perfect crystal. A guest beside a vacancy wasn't tried, and a large one may lie lower there. Relaxations ran to 0.015 eV/Å, looser than the program's default, on 6 k-points with a Gaussian smearing of 0.25 eV. Each energy is a single point on 30 k-points, at a smearing of 0.15 eV, with a search for lower electronic states, extrapolated to no smearing. In those the program solves a few k-points and interpolates to the rest, which isn't its default, and the search's trials take a coarser mesh. The other cells' meshes are about as dense. The other methods are such single points on r²SCAN's lowest structures, scaled to their own volume of Mo: PBEsol (390 eV, lengths × 0.9932) and RPBE (390 eV, lengths × 1.008). Neighbours are an element's atoms up to 1.25 times as far as its nearest. A segregation energy is a form's energy less that of the guest's lowest form in the perfect crystal, so a negative one means that the boundary binds it. Whether the guest would dissolve or precipitate isn't tested.", "known_errors": "In our tests on 14 cases in metals, twice the area moved the lowest segregation energy by 0.04 eV on average (6% of the mean size, and at most 0.20 eV), and the change in the work of separation by 0.05 eV on average (5% of the mean size, and at most 0.39 eV). Harder searches on other potentials found a form over 0.05 eV lower, in the bulk or at the boundary, in none of 40 random cases, and on the faces in 1 of 40.", "lab_check": "This sort missed its lab check, of segregation energies in metals. Differences between guests' enthalpies in one metal were off by 0.43 eV, or 139% of their measured size. The median of three of our higher-energy boundaries stood for a polycrystal. Ours is the lowest site's energy at 0 K, while a measurement is made hot, and averages over many sites.", "clean_boundary": {"method": "r²SCAN", "crystal": "bcc", "sigma": 3, "disorientation_deg": 60.0, "energy_J_m2": 0.627, "excess_volume_A": 0.07, "work_of_separation_J_m2": 5.64, "roomiest_hole_radius_A": 1.95, "roomiest_hole_radius_in_the_bulk_A": 1.76, "repeat_in_coincidence_cells": 1, "found_by": "A search of 3,682 trials on interatomic potentials, ranked by the learned PET-MAD, varied the grains' slide, the boundary's number of atoms and its repeat, at the crystal's composition. r²SCAN relaxed the lowest candidates, and this is the lowest of those that ended soundly, or the simplest that ties with it."}, "in_the_perfect_crystal": [{"form": "interstitial", "r²SCAN": {"nearest_site_of_the_clean_cell_A": 1.58, "guest_to_neighbours_A": {"Mo": [1.94, 1.94, 2.18, 2.18, 2.18, 2.18]}, "guest_Voronoi_volume_A3": 9.2, "largest_move_of_the_host_A": 0.37, "guest_Bader_charge_e": -1.55}}, {"form": "in place of Mo", "r²SCAN": {"site_without_the_guest": {"neighbours": "14 Mo at a mean 2.91 Å", "Voronoi_volume_A3": 15.6}, "guest_off_that_site_A": 1.31, "guest_to_neighbours_A": {"Mo": [2.12, 2.12, 2.12, 2.12, 2.12]}, "guest_Voronoi_volume_A3": 13.0, "largest_move_of_the_host_A": 0.28, "guest_Bader_charge_e": -1.35, "above_the_lowest_eV": 1.39}}], "at_the_boundary": [{"form": "interstitial, on the plane", "such_places_per_nm2": 8.22, "r²SCAN": {"nearest_site_of_the_clean_cell_A": 1.86, "guest_to_neighbours_A": {"Mo": [2.04, 2.04, 2.06, 2.07, 2.19, 2.19]}, "guest_Voronoi_volume_A3": 9.3, "largest_move_of_the_host_A": 0.18, "guest_Bader_charge_e": -1.56, "segregation_energy_eV": -1.34}}, {"form": "interstitial, 1.3 Å from the plane", "such_places_per_nm2": 16.45, "r²SCAN": {"nearest_site_of_the_clean_cell_A": 1.59, "guest_to_neighbours_A": {"Mo": [1.97, 1.98, 2.15, 2.17, 2.17, 2.17]}, "guest_Voronoi_volume_A3": 9.3, "largest_move_of_the_host_A": 0.39, "guest_Bader_charge_e": -1.56, "segregation_energy_eV": -0.85}}, {"form": "interstitial, 1.9 Å from the plane", "such_places_per_nm2": 32.9, "r²SCAN": {"nearest_site_of_the_clean_cell_A": 1.44, "guest_to_neighbours_A": {"Mo": [1.96, 1.98, 2.14, 2.18, 2.19, 2.2]}, "guest_Voronoi_volume_A3": 9.4, "largest_move_of_the_host_A": 0.54, "guest_Bader_charge_e": -1.56, "segregation_energy_eV": -0.59}}, {"form": "interstitial, 0.6 Å from the plane", "such_places_per_nm2": 32.9, "r²SCAN": {"nearest_site_of_the_clean_cell_A": 1.55, "guest_to_neighbours_A": {"Mo": [1.95, 1.96, 2.16, 2.21, 2.23, 2.29]}, "guest_Voronoi_volume_A3": 9.7, "largest_move_of_the_host_A": 0.41, "guest_Bader_charge_e": -1.52, "segregation_energy_eV": -0.43}}, {"form": "interstitial, 2.5 Å from the plane", "such_places_per_nm2": 16.45, "r²SCAN": {"nearest_site_of_the_clean_cell_A": 1.45, "guest_to_neighbours_A": {"Mo": [1.97, 1.98, 2.15, 2.16, 2.16, 2.19]}, "guest_Voronoi_volume_A3": 9.3, "largest_move_of_the_host_A": 0.53, "guest_Bader_charge_e": -1.56, "segregation_energy_eV": -0.38}}, {"form": "interstitial, 3.9 Å from the plane", "such_places_per_nm2": 16.45, "r²SCAN": {"nearest_site_of_the_clean_cell_A": 1.52, "guest_to_neighbours_A": {"Mo": [1.96, 1.96, 2.17, 2.17, 2.18, 2.18]}, "guest_Voronoi_volume_A3": 9.3, "largest_move_of_the_host_A": 0.44, "guest_Bader_charge_e": -1.56, "segregation_energy_eV": -0.23}}, {"form": "interstitial, 3.3 Å from the plane", "such_places_per_nm2": 32.9, "r²SCAN": {"nearest_site_of_the_clean_cell_A": 1.54, "guest_to_neighbours_A": {"Mo": [1.95, 1.95, 2.16, 2.17, 2.18, 2.19]}, "guest_Voronoi_volume_A3": 9.2, "largest_move_of_the_host_A": 0.41, "guest_Bader_charge_e": -1.55, "segregation_energy_eV": -0.08}}], "lowest_form": {"segregation_energy_eV": {"r²SCAN": -1.34, "PBEsol": -1.33, "RPBE": -1.23}, "agreement": "The methods agree on the sign. In r²SCAN, PBEsol and RPBE the boundary binds the guest. They span 0.11 eV, or 8% of the largest."}, "cohesion": {"method": "The cell is parted at the weakest cut that was found for the clean boundary (others may be as weak) by 13 Å of vacuum, with a dipole correction, and relaxed. The change in the work of separation is the guest's energy on the faces less that in its lowest form at the boundary (Rice and Wang's measure), so a positive one strengthens it and a negative one embrittles it. This is ideal brittle parting, with no plasticity, and it matters only as far as the guest gathers there. r²SCAN relaxed 4 of the potential's forms on the faces.", "lab_check": "This sort passed its lab check, of the sign of a guest's effect on cohesion in metals. Most of those measurements are loose, and the size of the change is unchecked.", "with_the_guest_in_its_lowest_form_on_or_just_under_either_face": {"form": "in place of Mo, 0.7 Å beneath the outermost plane of a face, though open to the vacuum", "r²SCAN": {"site_without_the_guest": {"neighbours": "8 Mo at a mean 2.80 Å"}, "guest_off_that_site_A": 0.98, "guest_to_neighbours_A": {"Mo": [2.08, 2.17, 2.18, 2.18, 2.22]}, "largest_move_of_the_host_A": 0.16, "guest_Bader_charge_e": -1.38, "change_in_work_function_eV": -0.02, "segregation_energy_eV": -1.59}, "change_in_work_of_separation_eV_per_guest": {"r²SCAN": -0.26, "PBEsol": -0.19, "RPBE": -0.2}, "at_this_coverage": {"r²SCAN": {"J_m2": -0.06, "percent_of_the_clean_work": -1.0}}, "agreement": "The methods agree on the sign. In r²SCAN, PBEsol and RPBE it lowers the work of separation of the boundary. They span 0.07 eV, or 27% of the largest."}, "with_the_guest_left_where_that_cut_finds_it": {"form": "added, 0.4 Å beyond the outermost plane of a face", "r²SCAN": {"guest_to_neighbours_A": {"Mo": [2.09, 2.09, 2.1, 2.16]}, "largest_move_of_the_host_A": 0.21, "guest_Bader_charge_e": -1.28, "change_in_work_function_eV": 0.14, "segregation_energy_eV": -1.3}, "change_in_work_of_separation_eV_per_guest": {"r²SCAN": 0.04, "PBEsol": 0.13, "RPBE": 0.06}, "at_this_coverage": {"r²SCAN": {"J_m2": 0.01, "percent_of_the_clean_work": 0.2}}, "agreement": "In PBEsol and RPBE it raises the work of this parting, which isn't the easiest. In r²SCAN the value is within 0.05 eV of zero. They span 0.09 eV, or 69% of the largest."}}, "structure": {"about": "The lowest form at the boundary, relaxed in r²SCAN, in Å, from the guest outwards. The boundary is normal to z.", "cell": [[8.912, 0.0, 0.0], [4.456, 8.186, 0.0], [0.0, 0.0, 25.87]], "atoms": "C 0.00 0.00 0.00; Mo 0.00 1.40 1.48; Mo 0.00 1.41 -1.48; Mo 0.00 -1.50 -1.42; Mo 0.00 -1.50 1.41; Mo -2.18 0.27 0.00; Mo 2.18 0.27 0.00; Mo 2.24 -2.45 0.00; Mo -2.24 -2.45 0.00; Mo -2.23 -0.56 -2.64; Mo -2.23 -0.56 2.64; Mo 2.23 -0.56 2.64; Mo 2.24 -0.56 -2.64; Mo 2.22 3.05 0.00; Mo -2.22 3.06 0.00; Mo 0.00 0.35 3.92; Mo 0.00 0.35 -3.92; Mo -2.24 2.17 2.63; Mo 2.24 2.17 2.63; Mo -2.24 2.18 -2.64; Mo 2.24 2.18 -2.63; Mo 0.00 4.04 1.37; Mo 0.00 4.05 -1.38; Mo 0.00 -2.38 -3.94; Mo 0.00 -2.39 3.94; Mo -2.22 -3.29 -2.62; Mo 2.23 -3.29 -2.62; Mo -2.22 -3.30 2.62; Mo 2.23 -3.30 2.62; Mo 4.46 1.25 1.35; Mo 4.46 1.26 -1.35; Mo -4.45 -1.44 -1.36; Mo -4.46 -1.46 1.36; Mo 0.00 3.11 3.94; Mo 0.00 3.11 -3.94; Mo -2.23 1.27 5.20; Mo 2.23 1.27 5.20; Mo -2.22 1.27 -5.20; Mo 2.23 1.27 -5.20; Mo -2.23 -1.46 5.20; Mo -2.22 -1.46 -5.20; Mo 2.23 -1.47 5.20; Mo 2.23 -1.46 -5.20; Mo 4.46 0.36 3.91; Mo 4.46 0.36 -3.91; Mo 4.46 3.96 1.36; Mo 4.46 3.97 -1.36; Mo -4.45 -2.36 -3.91; Mo -4.45 -2.36 3.91; Mo 0.00 -0.55 6.49; Mo 0.00 -0.55 -6.49; Mo 4.46 3.09 3.91; Mo 4.46 3.09 -3.91; Mo 0.00 2.17 6.48; Mo 0.00 2.18 -6.48; Mo -2.22 3.99 5.20; Mo 2.23 3.99 5.20; Mo -2.22 4.00 -5.20; Mo 2.23 4.00 -5.20; Mo 0.00 -3.28 6.48; Mo 0.00 -3.28 -6.49; Mo -4.45 -0.55 6.48; Mo -4.45 -0.55 -6.48; Mo -2.22 0.35 7.77; Mo -2.22 0.36 -7.77; Mo 2.23 0.35 7.77; Mo 2.23 0.36 -7.77; Mo 4.46 2.17 6.48; Mo 4.46 2.18 -6.48; Mo -2.22 -2.37 7.77; Mo -2.22 -2.37 -7.77; Mo 2.23 -2.37 7.77; Mo 2.23 -2.37 -7.77; Mo -4.45 -3.28 6.49; Mo -4.45 -3.27 -6.49; Mo -2.22 3.08 7.77; Mo -2.22 3.09 -7.77; Mo 2.23 3.08 7.77; Mo 2.23 3.09 -7.77; Mo 0.01 1.26 9.05; Mo 0.01 1.26 -9.05; Mo 0.01 -1.47 9.04; Mo 0.01 -1.46 -9.05; Mo 0.01 3.99 9.04; Mo 0.01 3.99 -9.05; Mo 4.46 1.26 9.04; Mo 4.46 1.26 -9.05; Mo -4.45 -1.47 9.05; Mo -4.45 -1.46 -9.05; Mo -2.22 -0.54 10.33; Mo 2.24 -0.54 10.33; Mo -2.22 -0.54 -10.33; Mo 2.24 -0.54 -10.33; Mo -2.22 2.19 10.33; Mo 2.24 2.19 10.33; Mo -2.22 2.19 -10.33; Mo 2.24 2.19 -10.33; Mo 4.46 3.99 9.04; Mo 4.46 3.99 -9.05; Mo -2.22 -3.27 10.33; Mo -2.22 -3.27 -10.33; Mo 2.23 -3.27 10.33; Mo 2.23 -3.27 -10.33; Mo 0.01 0.36 11.58; Mo 0.01 0.36 -11.58; Mo 0.01 -2.37 11.58; Mo 0.01 -2.37 -11.58; Mo 0.01 3.09 11.58; Mo 0.01 3.09 -11.58; Mo 4.46 0.36 11.58; Mo 4.46 0.36 -11.58; Mo -4.45 -2.37 11.58; Mo -4.45 -2.37 -11.58; Mo 4.46 3.09 11.58; Mo 4.46 3.09 -11.58; Mo -2.22 1.28 12.93; Mo 2.24 1.28 12.93; Mo -2.22 -1.44 12.93; Mo 2.24 -1.44 12.93; Mo -2.22 4.01 12.93; Mo 2.24 4.01 12.93"}, "run_times": ["relaxations with the learned potential PET-MAD, which propose the guest's sites, 3 runs (120 to 128 atoms): 76 to 190 s each on 16 vCPUs (AMD EPYC, Intel Xeon).", "r²SCAN relaxation, 15 runs (120 to 129 atoms): 161 to 647 s each on 8 vCPUs (AMD EPYC).", "r²SCAN single point, with a search for lower electronic states, in the DFT code, 2 runs (120 to 128 atoms): 340 to 486 s each on 16 vCPUs (AMD EPYC).", "r²SCAN single point, with a search for lower electronic states, in the DFT code, 6 runs (120 to 129 atoms): 35 to 69 s each on one H200.", "r²SCAN single point, with a search for lower electronic states, in the DFT code, 6 runs (120 to 128 atoms): 37 to 97 s each on one H100.", "PBEsol stresses of the perfect crystal, for its lattice, in the DFT code (1 atoms): 5 s on 16 vCPUs (AMD EPYC).", "PBEsol single point, with a search for lower electronic states, in the DFT code (129 atoms): 225 s on 16 vCPUs (AMD EPYC).", "PBEsol single point, with a search for lower electronic states, in the DFT code, 4 runs (120 to 128 atoms): 21 to 29 s each on one H200.", "RPBE stresses of the perfect crystal, for its lattice, in the DFT code (1 atoms): 4 s on 16 vCPUs (AMD EPYC).", "RPBE single point, with a search for lower electronic states, in the DFT code (129 atoms): 192 s on 16 vCPUs (AMD EPYC).", "RPBE single point, with a search for lower electronic states, in the DFT code, 2 runs (120 to 128 atoms): 22 to 31 s each on one H200.", "RPBE single point, with a search for lower electronic states, in the DFT code, 4 runs (120 to 121 atoms): 23 to 36 s each on one H100.", "r²SCAN relaxation, in which at least one calculation stopped for want of memory, 8 runs: 344 to 3,710 s each on 8 vCPUs (AMD EPYC, Intel Xeon).", "r²SCAN relaxation, 7 runs (119 to 121 atoms): 177 to 1,532 s each on 16 vCPUs (AMD EPYC, Intel Xeon, Intel Xeon 6975P-C, Intel Xeon Platinum 8488C).", "r²SCAN relaxation (120 atoms): 21 s on one H100.", "PBEsol single point, with a search for lower electronic states, in the DFT code, 2 runs (120 to 121 atoms): 33 to 34 s each on one H100."]}